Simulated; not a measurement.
{"title": "Diffusion of Cl through TaSi₂, as an interstitial", "series": ["Cl in silicides, between the sites", "Light impurities in TaSi₂, between the sites"], "method": "Plane-wave PAW DFT in VASP 6.6.1, in a neutral periodic cell of the ideal crystal, of fixed size, with no spin–orbit coupling. The supercells have no spin, though PBEsol tested the guest's main structures for a moment. The learned potentials PET-OMat-S 1.0 and PET-MAD-S 1.6 proposed structures and shaped the optimiser's steps, and give none of the values. r²SCAN relaxed them with quicker settings: a coarse 2×2×2 k-mesh, a smearing of 0.2 eV, a cutoff of 400 eV, and softer PAW datasets, some with fewer semicore shells. Those also gave the guest's force constants, by central differences with the host held still. Its final energies are single points at 500 eV, with the recommended or harder datasets, on a 5×4×4 mesh in the coarse mesh's density (Harris's energy), extrapolated from a smearing of 0.1 eV to none. For those each structure was given any symmetry that it had within 0.1 Å, and stretched to those datasets' lattice, which was relaxed at 800 eV. r²SCAN+rVV10, PBEsol and RPBE gave single points at those structures on the coarse mesh, stretched to each one's own lattice (for r²SCAN+rVV10 only to first order, by the pressure), and take r²SCAN's correction for the mesh and its force constants. Each relaxed its own gases and elements.", "search": "Between them the potentials found 30 forms and tried 164 paths. r²SCAN's runs on those that could matter numbered 44 for single points, 3 for relaxations and 9 for searches for saddles. Each new saddle that converged was followed down to its ends. Twenty random cases were searched again, harder and from another seed but with the same potentials. They gave no path that was over 0.02 eV (1%) lower. The guest may push out a host atom that stays near, but the crystal has no other defect. In a real film, grain boundaries are often much faster than the lattice.", "definitions": "A migration barrier is the highest saddle of the lowest path found on which the guest can travel without end in those directions, over its lowest form. Directions are on the conventional cell's three axes. The diffusivity is a lone interstitial's, from harmonic transition-state theory for each hop found, summed over the crystal's network of them. It counts only the guest's own vibrations, and leaves out the host's, tunnelling, recrossing, expansion, melting and changes of phase. The theory fails where a barrier is under a few kT, and an error of 0.1 eV is 0.75 decades at 400 °C. The activation energy and D₀ are those of the tangent to ln D against 1/kT. The permeability is the interstitials' steady flux times a film's thickness, with 1 bar of each named gas on one side and no guest on the other. It assumes a dilute solution, surfaces in equilibrium with the gases, and that no compound of the guest forms, so under a reactive gas it's only a coefficient, to be scaled down to the guest's real activity. A relaxation volume is the defect's swelling of the crystal at a fixed shape: the rise in the cell's pressure times its volume, over the bulk modulus for an even scaling of the perfect crystal. A free crystal's can differ much where the crystal is anisotropic or its atoms shift under pressure, and a small one even in sign. The strain energy is roughly what the even swelling would release, and hasn't been taken off.", "known_errors": "We found no sound measurement for this sort of guest and host, so these values are unchecked. In tests, a still finer mesh moved barriers by up to 0.04 eV (3%) in eight cases, harder datasets at 600 eV by up to 0.01 eV (1%) in six, and a self-consistent density by as much in five. The fine mesh's own correction can be 0.2 eV (about 10%), so the path that the coarse one chose may not be quite the lowest. The cell's size wasn't tested. Relaxation volumes come from the coarse mesh, and were up to 12% off for five interstitials, and probably about 20% for copper's vacancy, though one doubtful test gave 50%. A hop that seemed to lie well under the highest had only one single point, which can miss its top.", "host": {"name": "TaSi₂", "structure": "CrSi₂ type", "space_group": "P6_222 (180)", "r²SCAN lattice constants, Å": [4.782, 4.781, 6.559], "r²SCAN bulk modulus, under a uniform stretch with no relaxation, GPa": 198, "supercell": "162 sites, about 13 Å or more from their images", "formation energy, eV per atom": {"r²SCAN": -0.45, "r²SCAN+rVV10": -0.48, "PBEsol": -0.58, "RPBE": -0.45}, "r²SCAN mean Bader charges, e": {"Ta": 0.93, "Si": -0.47}}, "traps": "In r²SCAN, the Si vacancy binds this guest by 5.76 eV. In r²SCAN, the Ta vacancy binds this guest by 4.17 eV. With vacancies in equilibrium, r²SCAN has at most about 10^-29 of the guests as interstitials at 400 °C. So a measured diffusivity would be that much lower, unless the guest moves faster with vacancies, which wasn't calculated. Such traps lower the effective diffusivity, but not the steady permeation by interstitials.", "values": {"migration barrier within the (0 0 1) plane, eV": {"static": {"r²SCAN": 0.77, "r²SCAN+rVV10": 0.82, "PBEsol": 0.9, "RPBE": 0.82}, "with zero-point energies": {"r²SCAN": 0.76, "r²SCAN+rVV10": 0.82, "PBEsol": 0.89, "RPBE": 0.79}}, "migration barrier in all three dimensions, eV": {"static": {"r²SCAN": 0.88, "r²SCAN+rVV10": 0.91, "PBEsol": 0.9, "RPBE": 0.82}, "with zero-point energies": {"r²SCAN": 0.87, "r²SCAN+rVV10": 0.89, "PBEsol": 0.89, "RPBE": 0.79}}, "agreement": "r²SCAN, r²SCAN+rVV10, PBEsol and RPBE put the lowest static barrier from 0.77 to 0.90 eV, a spread of 17% of r²SCAN's value.", "diffusivity in the fastest direction": {"direction, in r²SCAN at 400 °C": "within the (0 0 1) plane", "log₁₀ D, with D in m²/s": {"100 °C": {"r²SCAN": -17.2, "r²SCAN+rVV10": -17.7, "PBEsol": -18.9, "RPBE": -17.7}, "400 °C": {"r²SCAN": -12.6, "r²SCAN+rVV10": -12.8, "PBEsol": -13.4, "RPBE": -12.8}, "800 °C": {"r²SCAN": -10.5, "r²SCAN+rVV10": -10.6, "PBEsol": -10.9, "RPBE": -10.6}}, "activation energy at 400 °C, eV": {"r²SCAN": 0.76, "r²SCAN+rVV10": 0.8, "PBEsol": 0.9, "RPBE": 0.81}, "log₁₀ D₀ at 400 °C, with D₀ in m²/s": {"r²SCAN": -6.9, "r²SCAN+rVV10": -6.8, "PBEsol": -6.7, "RPBE": -6.8}}, "diffusivity in the slowest direction": {"direction, in r²SCAN at 400 °C": "along [0 0 1]", "log₁₀ D, with D in m²/s": {"100 °C": {"r²SCAN": -18.9, "r²SCAN+rVV10": -19.1, "PBEsol": -19.2, "RPBE": -18.3}, "400 °C": {"r²SCAN": -13.7, "r²SCAN+rVV10": -13.8, "PBEsol": -13.9, "RPBE": -13.4}, "800 °C": {"r²SCAN": -11.3, "r²SCAN+rVV10": -11.4, "PBEsol": -11.4, "RPBE": -11.2}}, "activation energy at 400 °C, eV": {"r²SCAN": 0.85, "r²SCAN+rVV10": 0.87, "PBEsol": 0.88, "RPBE": 0.81}, "log₁₀ D₀ at 400 °C, with D₀ in m²/s": {"r²SCAN": -7.3, "r²SCAN+rVV10": -7.3, "PBEsol": -7.3, "RPBE": -7.4}}, "log₁₀ of the permeability in the fastest direction, in atoms m⁻¹ s⁻¹": {"under Cl₂": {"100 °C": {"r²SCAN": -83.8, "r²SCAN+rVV10": -82.3, "PBEsol": -79.7, "RPBE": -84.2}, "400 °C": {"r²SCAN": -38.7, "r²SCAN+rVV10": -37.8, "PBEsol": -36.3, "RPBE": -38.8}, "800 °C": {"r²SCAN": -17.7, "r²SCAN+rVV10": -17.2, "PBEsol": -16.1, "RPBE": -17.7}}, "under HCl and H₂": {"100 °C": {"r²SCAN": -97.1, "r²SCAN+rVV10": -95.5, "PBEsol": -92.5, "RPBE": -96.6}, "400 °C": {"r²SCAN": -46.2, "r²SCAN+rVV10": -45.4, "PBEsol": -43.6, "RPBE": -45.9}, "800 °C": {"r²SCAN": -22.6, "r²SCAN+rVV10": -22.0, "PBEsol": -20.8, "RPBE": -22.3}}}}, "the lowest form, in r²SCAN": {"form": "The guest lies 1.28 Å from the nearest site, which is one of Si. Sites with no atom of their own within 0.7 Å: Si (1.3 Å from the guest), Si (1.3 Å from the guest). An atom of Si (2.2 Å from the guest) lies off the sites, or shares one. An atom of Si (2.2 Å from the guest) lies off the sites, or shares one.", "guest's nearest atoms' distances, Å": {"Si": [2.2, 2.2, 2.79, 2.79, 2.8, 2.8], "Ta": [2.42, 2.42]}, "guest's Bader charge, e": -1.12, "guest's Bader volume, Å³": 15.0, "quanta of the guest's vibrations, meV": [27, 29, 47], "relaxation volume, Å³": 21.0, "strain energy of the fixed cell, eV": 0.12, "atoms around the guest (x y z from it, Å)": "Si 1.31 -0.73 -1.61; Si -1.28 0.77 1.61; Ta 1.86 -1.11 1.09; Ta -1.89 1.05 -1.09; Si -0.62 -2.50 1.07; Si -1.85 -1.79 -1.07; Si 1.81 1.82 1.11; Si 0.67 2.48 -1.11; Ta -3.05 -1.07 1.13; Ta 0.60 -3.17 -1.13; Ta 3.08 1.06 -1.11; Ta -0.62 3.19 1.11"}, "the highest saddle for travel within the (0 0 1) plane, in r²SCAN": {"on a hop in which": "the guest moves 2.6 Å, an atom of Si moves 1.33 Å and an atom of Si moves 1.33 Å", "form": "The guest lies 1.45 Å from the nearest site, which is one of Si. Sites with no atom of their own within 0.7 Å: Si (1.5 Å from the guest), Si (1.5 Å from the guest). An atom of Si (2.2 Å from the guest) lies off the sites, or shares one. An atom of Si (2.2 Å from the guest) lies off the sites, or shares one.", "guest's nearest atoms' distances, Å": {"Si": [2.24, 2.24], "Ta": [2.25, 2.51, 2.51]}, "guest's Bader charge, e": -1.03, "guest's Bader volume, Å³": 15.3, "quanta of the guest's vibrations, meV": [19, 36, 57], "relaxation volume, Å³": 28.4, "strain energy of the fixed cell, eV": 0.21, "atoms around the guest (x y z from it, Å)": "Si -0.69 -1.89 0.99; Si 0.69 1.89 0.99; Ta 0.00 0.00 -2.25; Ta -2.48 -0.06 0.35; Ta 2.48 0.06 0.35; Si -1.39 -0.54 2.70; Si 1.39 0.54 2.70; Si 0.08 2.72 -1.88; Si -0.08 -2.72 -1.88; Si -2.32 -1.42 -1.92; Si 2.32 1.42 -1.92; Si 2.45 -1.40 -1.88; Si -2.45 1.40 -1.88"}, "the highest saddle for travel in all three dimensions, in r²SCAN": {"on a hop in which": "an atom of Si moves 1.59 Å and an atom of Si moves 1.44 Å", "form": "The guest is on a site of Si, 0.35 Å from its centre. Site with no atom of its own within 0.7 Å: Si (3.5 Å from the guest). An atom of Si (2.9 Å from the guest) lies off the sites, or shares one. An atom of Si (4.4 Å from the guest) lies off the sites, or shares one.", "guest's nearest atoms' distances, Å": {"Ta": [2.39, 2.58, 2.66, 2.89, 3.07], "Si": [2.69, 2.78, 2.86, 2.92, 2.93, 3.08]}, "guest's Bader charge, e": -0.77, "guest's Bader volume, Å³": 15.4, "quanta of the guest's vibrations, meV": [24, 28, 38], "relaxation volume, Å³": 23.0, "strain energy of the fixed cell, eV": 0.14, "atoms around the guest (x y z from it, Å)": "Ta -1.01 -0.63 -2.08; Ta -2.13 1.44 0.16; Ta 0.20 -2.64 0.16; Si -2.35 -1.30 0.14; Si 1.58 0.80 -2.15; Si 2.11 -0.36 1.89; Ta 0.24 1.50 2.46; Si 0.17 -1.45 2.53; Si 0.21 2.91 0.20; Ta 2.66 1.53 0.18; Si 2.69 -1.50 0.00; Si 1.40 -1.93 -2.06; Si -0.98 2.27 -2.03; Si -2.23 0.07 2.38"}, "path": {"about": "These hops can be repeated without end, with any steps between forms that differ by under 0.35 Å, which are taken to have no barrier and aren't listed. Energies here are r²SCAN's with the quicker settings, which can be 0.1 eV or more off, over form A, which is the lowest. A form with no energy wasn't fully relaxed in DFT, and its shape may be a learned potential's.", "forms": {"A": {"energy, eV": 0.0, "form": "The guest lies 1.28 Å from the nearest site, which is one of Si. Sites with no atom of their own within 0.7 Å: Si (1.3 Å from the guest), Si (1.3 Å from the guest). An atom of Si (2.2 Å from the guest) lies off the sites, or shares one. An atom of Si (2.2 Å from the guest) lies off the sites, or shares one.", "guest's nearest atoms' distances, Å": {"Si": [2.2, 2.2, 2.79, 2.79, 2.8, 2.8], "Ta": [2.42, 2.42]}}, "B": {"energy, eV": 0.02, "form": "The guest lies 0.87 Å from the nearest site, which is one of Si. Site with no atom of its own within 0.7 Å: Si (0.9 Å from the guest). An atom of Si (2.2 Å from the guest) lies off the sites, or shares one.", "guest's nearest atoms' distances, Å": {"Si": [2.18, 2.57, 2.65, 2.69, 2.81], "Ta": [2.28, 2.33]}}}, "hops": [{"from": "B", "to": "B", "in which": "the guest moves 1.66 Å, an atom of Si moves 1.14 Å and an atom of Si moves 1.14 Å", "top, eV": 0.46}, {"from": "B", "to": "B", "in which": "the guest moves 2.6 Å, an atom of Si moves 1.33 Å and an atom of Si moves 1.33 Å", "top, eV": 0.69}]}, "notes_on_the_results": {"doubts": ["At a limiting saddle it's mostly the host's atoms that move, so its prefactor assumes a quantum of 20 meV for them."]}, "run_times": ["a perfect crystal, relaxed in r²SCAN in VASP, 4 runs (1 to 9 atoms): 60 to 698 s each on 32 vCPUs (AMD EPYC, Intel Xeon).", "a perfect crystal, relaxed in PBEsol in VASP, 3 runs (1 to 9 atoms): 35 to 310 s each on 32 vCPUs (AMD EPYC, Intel Xeon).", "a perfect crystal, relaxed in RPBE in VASP, 3 runs (1 to 9 atoms): 33 to 345 s each on 32 vCPUs (AMD EPYC, Intel Xeon).", "a perfect crystal, relaxed in r²SCAN+rVV10 in VASP, 3 runs (1 to 9 atoms): 73 to 308 s each on 32 vCPUs (AMD EPYC, Intel Xeon).", "a reference gas, relaxed in r²SCAN in VASP, with its vibrations, 3 runs (2 atoms): 197 to 272 s each on 16 vCPUs (AMD EPYC).", "a reference gas, relaxed in PBEsol in VASP, with its vibrations, 3 runs (2 atoms): 118 to 195 s each on 16 vCPUs (AMD EPYC).", "a reference gas, relaxed in RPBE in VASP, with its vibrations, 3 runs (2 atoms): 90 to 118 s each on 16 vCPUs (AMD EPYC).", "a reference gas, relaxed in r²SCAN+rVV10 in VASP, with its vibrations, 3 runs (2 atoms): 550 to 918 s each on 16 vCPUs (AMD EPYC).", "single points in r²SCAN and r²SCAN+rVV10 in VASP, with Bader charges by critic2, and r²SCAN's levels on the fine mesh, 9 runs (162 to 163 atoms): 3,279 to 12,078 s each on 32 vCPUs (AMD EPYC, Intel Xeon).", "a PBEsol single point in VASP, on the coarse mesh, 9 runs (162 to 163 atoms): 1,015 to 1,200 s each on 16 vCPUs (AMD EPYC, Intel Xeon).", "a RPBE single point in VASP, on the coarse mesh, 9 runs (162 to 163 atoms): 1,030 to 1,304 s each on 16 vCPUs (AMD EPYC, Intel Xeon).", "a search for forms and paths with the learned potential PET-OMat-S 1.0, which only proposes structures (163 atoms): 1,598 s on 8 vCPUs (AMD EPYC).", "a search for forms and paths with the learned potential PET-MAD-S 1.6, which only proposes structures (163 atoms): 1,818 s on 8 vCPUs (AMD EPYC).", "the choice of the next runs, with any further paths from the learned potential PET-OMat-S 1.0, 11 runs: 2 to 5 s each on 4 vCPUs (AMD EPYC).", "a r²SCAN single point in VASP, to screen a proposed structure, 44 runs (163 atoms): 747 to 2,314 s each on 16 vCPUs (AMD EPYC, Intel Xeon).", "a r²SCAN relaxation in VASP, with the guest's force constants, 3 runs (163 atoms): 3,894 to 6,893 s each on 32 vCPUs (AMD EPYC, Intel Xeon).", "a r²SCAN search for a saddle in VASP, with the guest's force constants and a descent to its ends, 7 runs (163 atoms): 2,689 to 38,714 s each on 32 vCPUs (AMD EPYC, Intel Xeon).", "a r²SCAN search for a saddle in VASP, from an elastic band, with the guest's force constants and a descent to its ends, 2 runs (163 atoms): 15,562 to 19,109 s each on 32 vCPUs (AMD EPYC).", "PBEsol single points in VASP, with and without spin, 2 runs (163 atoms): 3,000 to 3,051 s each on 16 vCPUs (AMD EPYC, Intel Xeon)."]}